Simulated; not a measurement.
{"series": "Thermal ALD from Mo(CH2CHCH2)Cp(CO)2 and H2O", "what_changes": "the film or its face", "about": "These values are gathered from the members' own records, and the series may have further members that aren't given here. A pair of members is compared in the methods that have both. The methods disagree on it if two put it in opposite orders, each by more than any stated margin, and it's otherwise too close to tell if one is within that margin. Signs are counted likewise. A percentage is null where the mean size is within the margin. Agreement between methods doesn't show that they're right.", "quantities": [{"quantity": "the lowest temperature at which the film grows, limited or not, in K", "methods_and_checks": ["Our own mean-field simulations of thermal ALD on one face of the film, every 25 °C from 50 to 650 °C, with rate constants from plane-wave DFT: rev-vdW-DF2's structures and vibrations, and each functional's single points. Doses are 10 Pa of the precursor for 2 s and 100 Pa of each co-reactant for 10 s. optB88-vdW is close kin to rev-vdW-DF2, and RPBE has no dispersion, which can give a molecule a false barrier to landing. The model has only the film's own surface and buries free carbon only where a quantity says so, so it can miss the decomposition that ends a real window. It assumes that by-products never return, so that an uphill cycle can run, that a dose of Si or B limits itself, and that just one layer of a compound film can react in a cycle, and mixes freely. It also assumes that H and a co-reactant's own species don't crowd the precursor's, though in DFT's layers they do. Many windows rest on that, so a note gives rev-vdW-DF2's value with shared crowding where it differs. Each cycle has its own list of steps, whose choice can change a carbon-bearing precursor's growth hundreds of times, and decide whether there is any. A full layer can jam, since a step's products need their whole size in it, which can give a false lack of growth. Growth can be very sensitive to those sizes: making one residue 7% smaller cut one cycle's a hundredfold, and giving fragments that differ only in H their own sizes, in place of one, moved some onsets by over 200 K, in several functionals alike. Growth counts as the film's where it's near its composition, the precursor doesn't go on depositing with its residues, and no one foreign solid stays favoured, with over one atom a nm² of its foreign elements on the face, through all the doses (in unlimited growth, the precursor's) of the last cycle, or of most of the last ones where they swing. One usually is after some dose, so a real film may be impure. Growth doesn't count as self-limited where a longer dose of the precursor, or of a co-reactant with Al or Zn, was found to raise the deposit steeply, to several layers. All four functionals put every checked deposition from a halide, a carbonyl or RuO4 too far uphill, by about half of its enthalpy's mean size, so a lack of growth, or etching, may be false even where they agree. This model missed our pass mark against published processes (70% of each outcome right, and temperatures within 50 K, better than guessing their median and 75% in order). So did an earlier version, whose cases guided its changes. It ran at its own doses, on flat faces, and is fitted to no case, but wasn't built blind to any. Growth counted, self-limited or not, at any temperature that the paper tried, unless one foreign solid stayed favoured. The figures are rev-vdW-DF2's. Its new cases are too few for a pass. Of 6 processes that grew the metal, it grew it in 3, but all of those are just old cases with one more dose. In 6 that grew an oxide or a nitride, it grew no metal, but nothing else either. For 7 precursors, its temperatures of decomposition were a mean 219 K from the published ones (42% of the absolute temperature; +162 K with its sign), or 120 K (23%; +40 K) if their carbon can become graphite, against 85 K for guessing their median. Many of the published ones are only upper bounds, and one is disputed. On the old cases, which are no test of the changes, it grew the metal in 19 of the 24 that did (RPBE in 4, and rev-vdW-DF2 in 2 if every adsorbate crowds every other), and wrongly in 3 of the 11 that didn't. It was off by 78 K (16%; +58 K) in 18 lowest reported temperatures of growth, against 47 K for guessing, and by 267 K (50%; +255 K) in 8 of decomposition, or 126 K (24%; +37 K) with graphite, against 86 K. Temperatures outside 50 to 650 °C count as those ends, and without graphite 9 of the 15 precursors didn't decompose below 650 °C. Most of the processes that grew the metal burn the ligands of Ru, Rh or Ir, and none confirms the model's growth from a chloride, or of a silicide or an aluminide. The model also missed our pass mark on published processes for Co, Cu, Ni, Pt, W and four nitrides, with no silicide or aluminide among them. They were listed beforehand, but the model was then changed after runs on closely related cycles, and a few weren't calculated. In rev-vdW-DF2 it grew the metal in 13 of 15 that did (7 if every adsorbate crowds every other, and 4 in RPBE), though two of those were only a Cu precursor's own decomposition. The count stayed at 13 until more of nitrogen's steps were added, which made it 14, but that came after these results had been seen, so the gain is no test. It grew the metal in just 2 of 12 more that had been set aside as poorer tests. It grew a conducting nitride in 2 of 10 that did, and only from 450 °C. Of 28 that gave an oxide, another nitride or nothing, it wrongly grew the conductor in 11 (4 with that crowding), and nothing in 14. With O₂ or O₃ as the only co-reactant, all 12 processes of Co, Cu, Ni and W really gave oxides, but it gave the metal in 7. It was off by a mean 122 K (23% of the absolute temperature; +89 K with its sign) in 11 lowest reported temperatures of growth, most of all on the nitrides, against 79 K for guessing their median. In 11 temperatures of decomposition, many only bounds and none on Cu or Ni, it was off by 264 K (51%; +264 K), or 135 K (26%; +84 K) with graphite, against 66 K. Those figures count as 650 °C the 2 that didn't grow below that, and the 7 that didn't decompose (1 with graphite)."], "members": [{"member": "Mo(110)", "note": "With shared crowding, none. The cycles already deposit from 623 K in rev-vdW-DF2 (solid MoC), 648 K in r²SCAN+rVV10 (solid MoC), 623 K in optB88-vdW (solid C) and 698 K in RPBE (solid Mo2C), and only the favouring of that solid keeps this from counting. How much of it would form wasn't calculated. As the precursor lands, a ligand already lets go of much of its hold on the metal, so its binding includes that, and its first barriers aren't those of the whole molecule. Whether a search finds such a form is partly chance, and can make similar precursors' binding differ by over 2 eV. The precursor's carbon has no sink in the model's main runs, so any that stays shuts the face, and limits the growth by assumption. A lack of deposition by the precursor alone, or a window's upper end, is therefore no sign that it's stable. In the other limit, if its carbon can also become graphite with no barrier, which may be too easy, the precursor alone first goes on depositing at 525 °C in rev-vdW-DF2. Only bare C atoms and chains become graphite, so any other fragments can jam the face, and delay that by over 100 K. Near or below the simulated amounts of O*, DFT's layers rebuild the face or react, so their saturation is unsure, and a real face may go on reacting.", "rev-vdW-DF2": 723.0, "r²SCAN+rVV10": 748.0, "optB88-vdW": 723.0, "RPBE": 798.0}, {"member": "Mo(111)", "note": "With shared crowding, none. The cycles already deposit from 448 K in rev-vdW-DF2 (solid MoO2), 473 K in r²SCAN+rVV10 (solid MoO2), 448 K in optB88-vdW (solid MoO2) and 498 K in RPBE (solid Mo2C), and only the favouring of that solid keeps this from counting. How much of it would form wasn't calculated. At 375 °C rev-vdW-DF2 favours solid C after Mo(CH2CHCH2)Cp(CO)2, by 0.48 eV an atom; and MoO2 after H2O, by 0.63 eV an atom. The model keeps such atoms on top, for another dose to remove, so a real film may be less pure, or that solid. As the precursor lands, a ligand already lets go of much of its hold on the metal, so its binding includes that, and its first barriers aren't those of the whole molecule. Whether a search finds such a form is partly chance, and can make similar precursors' binding differ by over 2 eV. The precursor's carbon has no sink in the model's main runs, so any that stays shuts the face, and limits the growth by assumption. A lack of deposition by the precursor alone, or a window's upper end, is therefore no sign that it's stable. In the other limit, if its carbon can also become graphite with no barrier, which may be too easy, the precursor alone first goes on depositing at 150 °C in rev-vdW-DF2. Only bare C atoms and chains become graphite, so any other fragments can jam the face, and delay that by over 100 K. At 150 to 200 °C in rev-vdW-DF2; 175 to 225 °C in r²SCAN+rVV10; 175 °C in optB88-vdW the cycles don't settle, but swing, and their mean is given. Such swings need the model's uniform layer, and may not be real. Near or below the simulated amounts of O*, DFT's layers rebuild the face or react, so their saturation is unsure, and a real face may go on reacting.", "rev-vdW-DF2": 598.0, "r²SCAN+rVV10": 648.0, "optB88-vdW": 598.0, "RPBE": 548.0}, {"member": "Mo(321)", "note": "With shared crowding, none. The cycles already deposit from 473 K in rev-vdW-DF2 (solid C), 498 K in r²SCAN+rVV10 (solid C), 473 K in optB88-vdW (solid C) and 573 K in RPBE (solid Mo2C), and only the favouring of that solid keeps this from counting. How much of it would form wasn't calculated. At 375 °C rev-vdW-DF2 favours solid C after Mo(CH2CHCH2)Cp(CO)2, by 0.56 eV an atom; and MoO2 after H2O, by 0.38 eV an atom. The model keeps such atoms on top, for another dose to remove, so a real film may be less pure, or that solid. In the model all sites are alike, and each fragment and top has the best place that was found, so on this face every site can act as the step's edge, and the terraces have no paths of their own. As the precursor lands, a ligand already lets go of much of its hold on the metal, so its binding includes that, and its first barriers aren't those of the whole molecule. Whether a search finds such a form is partly chance, and can make similar precursors' binding differ by over 2 eV. The precursor's carbon has no sink in the model's main runs, so any that stays shuts the face, and limits the growth by assumption. A lack of deposition by the precursor alone, or a window's upper end, is therefore no sign that it's stable. In the other limit, if its carbon can also become graphite with no barrier, which may be too easy, the precursor alone first goes on depositing at 150 °C in rev-vdW-DF2. Only bare C atoms and chains become graphite, so any other fragments can jam the face, and delay that by over 100 K. Near or below the simulated amounts of C* and O*, DFT's layers rebuild the face or react, so their saturation is unsure, and a real face may go on reacting.", "rev-vdW-DF2": 598.0, "r²SCAN+rVV10": 623.0, "optB88-vdW": 598.0, "RPBE": 648.0}], "agreement": {"margin": 25.0, "all methods but RPBE": {"on_each_member's_sign": {"agree": 3, "disagree": 0}, "on_each_pair's_order": {"agree": 2, "disagree": 0, "too_close_to_tell": 1}}, "all methods": {"on_each_member's_sign": {"agree": 3, "disagree": 0}, "on_each_pair's_order": {"agree": 2, "disagree": 0, "too_close_to_tell": 1}}, "r²SCAN+rVV10 against rev-vdW-DF2": {"on_each_member's_sign": {"agree": 3, "disagree": 0}, "on_each_pair's_order": {"agree": 2, "disagree": 0, "too_close_to_tell": 1}, "mean_difference": 33.3, "mean_absolute_difference_as_percent_of_the_mean_size": 5.2, "mean_absolute_difference_in_changes_between_members_as_percent_of_their_mean_size": 20.0}, "optB88-vdW against rev-vdW-DF2": {"on_each_member's_sign": {"agree": 3, "disagree": 0}, "on_each_pair's_order": {"agree": 2, "disagree": 0, "too_close_to_tell": 1}, "mean_difference": 0.0, "mean_absolute_difference_as_percent_of_the_mean_size": 0.0, "mean_absolute_difference_in_changes_between_members_as_percent_of_their_mean_size": 0.0}, "RPBE against rev-vdW-DF2": {"on_each_member's_sign": {"agree": 3, "disagree": 0}, "on_each_pair's_order": {"agree": 2, "disagree": 0, "too_close_to_tell": 1}, "mean_difference": 25.0, "mean_absolute_difference_as_percent_of_the_mean_size": 9.1, "mean_absolute_difference_in_changes_between_members_as_percent_of_their_mean_size": 100.0}}}, {"quantity": "the lowest temperature at which one dose of the precursor by itself leaves a C atom a nm² in broken ligands, in K", "methods_and_checks": ["Our own mean-field simulations of thermal ALD on one face of the film, every 25 °C from 50 to 650 °C, with rate constants from plane-wave DFT: rev-vdW-DF2's structures and vibrations, and each functional's single points. Doses are 10 Pa of the precursor for 2 s and 100 Pa of each co-reactant for 10 s. optB88-vdW is close kin to rev-vdW-DF2, and RPBE has no dispersion, which can give a molecule a false barrier to landing. The model has only the film's own surface and buries free carbon only where a quantity says so, so it can miss the decomposition that ends a real window. It assumes that by-products never return, so that an uphill cycle can run, that a dose of Si or B limits itself, and that just one layer of a compound film can react in a cycle, and mixes freely. It also assumes that H and a co-reactant's own species don't crowd the precursor's, though in DFT's layers they do. Many windows rest on that, so a note gives rev-vdW-DF2's value with shared crowding where it differs. Each cycle has its own list of steps, whose choice can change a carbon-bearing precursor's growth hundreds of times, and decide whether there is any. A full layer can jam, since a step's products need their whole size in it, which can give a false lack of growth. Growth can be very sensitive to those sizes: making one residue 7% smaller cut one cycle's a hundredfold, and giving fragments that differ only in H their own sizes, in place of one, moved some onsets by over 200 K, in several functionals alike. Growth counts as the film's where it's near its composition, the precursor doesn't go on depositing with its residues, and no one foreign solid stays favoured, with over one atom a nm² of its foreign elements on the face, through all the doses (in unlimited growth, the precursor's) of the last cycle, or of most of the last ones where they swing. One usually is after some dose, so a real film may be impure. Growth doesn't count as self-limited where a longer dose of the precursor, or of a co-reactant with Al or Zn, was found to raise the deposit steeply, to several layers. All four functionals put every checked deposition from a halide, a carbonyl or RuO4 too far uphill, by about half of its enthalpy's mean size, so a lack of growth, or etching, may be false even where they agree. This model missed our pass mark against published processes (70% of each outcome right, and temperatures within 50 K, better than guessing their median and 75% in order). So did an earlier version, whose cases guided its changes. It ran at its own doses, on flat faces, and is fitted to no case, but wasn't built blind to any. Growth counted, self-limited or not, at any temperature that the paper tried, unless one foreign solid stayed favoured. The figures are rev-vdW-DF2's. Its new cases are too few for a pass. Of 6 processes that grew the metal, it grew it in 3, but all of those are just old cases with one more dose. In 6 that grew an oxide or a nitride, it grew no metal, but nothing else either. For 7 precursors, its temperatures of decomposition were a mean 219 K from the published ones (42% of the absolute temperature; +162 K with its sign), or 120 K (23%; +40 K) if their carbon can become graphite, against 85 K for guessing their median. Many of the published ones are only upper bounds, and one is disputed. On the old cases, which are no test of the changes, it grew the metal in 19 of the 24 that did (RPBE in 4, and rev-vdW-DF2 in 2 if every adsorbate crowds every other), and wrongly in 3 of the 11 that didn't. It was off by 78 K (16%; +58 K) in 18 lowest reported temperatures of growth, against 47 K for guessing, and by 267 K (50%; +255 K) in 8 of decomposition, or 126 K (24%; +37 K) with graphite, against 86 K. Temperatures outside 50 to 650 °C count as those ends, and without graphite 9 of the 15 precursors didn't decompose below 650 °C. Most of the processes that grew the metal burn the ligands of Ru, Rh or Ir, and none confirms the model's growth from a chloride, or of a silicide or an aluminide. The model also missed our pass mark on published processes for Co, Cu, Ni, Pt, W and four nitrides, with no silicide or aluminide among them. They were listed beforehand, but the model was then changed after runs on closely related cycles, and a few weren't calculated. In rev-vdW-DF2 it grew the metal in 13 of 15 that did (7 if every adsorbate crowds every other, and 4 in RPBE), though two of those were only a Cu precursor's own decomposition. The count stayed at 13 until more of nitrogen's steps were added, which made it 14, but that came after these results had been seen, so the gain is no test. It grew the metal in just 2 of 12 more that had been set aside as poorer tests. It grew a conducting nitride in 2 of 10 that did, and only from 450 °C. Of 28 that gave an oxide, another nitride or nothing, it wrongly grew the conductor in 11 (4 with that crowding), and nothing in 14. With O₂ or O₃ as the only co-reactant, all 12 processes of Co, Cu, Ni and W really gave oxides, but it gave the metal in 7. It was off by a mean 122 K (23% of the absolute temperature; +89 K with its sign) in 11 lowest reported temperatures of growth, most of all on the nitrides, against 79 K for guessing their median. In 11 temperatures of decomposition, many only bounds and none on Cu or Ni, it was off by 264 K (51%; +264 K), or 135 K (26%; +84 K) with graphite, against 66 K. Those figures count as 650 °C the 2 that didn't grow below that, and the 7 that didn't decompose (1 with graphite)."], "members": [{"member": "Mo(110)", "note": "Perhaps lower in rev-vdW-DF2, r²SCAN+rVV10, optB88-vdW and RPBE. As the precursor lands, a ligand already lets go of much of its hold on the metal, so its binding includes that, and its first barriers aren't those of the whole molecule. Whether a search finds such a form is partly chance, and can make similar precursors' binding differ by over 2 eV. The precursor's carbon has no sink in the model's main runs, so any that stays shuts the face, and limits the growth by assumption. A lack of deposition by the precursor alone, or a window's upper end, is therefore no sign that it's stable. In the other limit, if its carbon can also become graphite with no barrier, which may be too easy, the precursor alone first goes on depositing at 525 °C in rev-vdW-DF2. Only bare C atoms and chains become graphite, so any other fragments can jam the face, and delay that by over 100 K. Near or below the simulated amounts of O*, DFT's layers rebuild the face or react, so their saturation is unsure, and a real face may go on reacting."}, {"member": "Mo(111)", "note": "Perhaps lower in rev-vdW-DF2, r²SCAN+rVV10, optB88-vdW and RPBE. As the precursor lands, a ligand already lets go of much of its hold on the metal, so its binding includes that, and its first barriers aren't those of the whole molecule. Whether a search finds such a form is partly chance, and can make similar precursors' binding differ by over 2 eV. The precursor's carbon has no sink in the model's main runs, so any that stays shuts the face, and limits the growth by assumption. A lack of deposition by the precursor alone, or a window's upper end, is therefore no sign that it's stable. In the other limit, if its carbon can also become graphite with no barrier, which may be too easy, the precursor alone first goes on depositing at 150 °C in rev-vdW-DF2. Only bare C atoms and chains become graphite, so any other fragments can jam the face, and delay that by over 100 K. Near or below the simulated amounts of O*, DFT's layers rebuild the face or react, so their saturation is unsure, and a real face may go on reacting."}, {"member": "Mo(321)", "note": "Perhaps lower in rev-vdW-DF2, r²SCAN+rVV10, optB88-vdW and RPBE. In the model all sites are alike, and each fragment and top has the best place that was found, so on this face every site can act as the step's edge, and the terraces have no paths of their own. As the precursor lands, a ligand already lets go of much of its hold on the metal, so its binding includes that, and its first barriers aren't those of the whole molecule. Whether a search finds such a form is partly chance, and can make similar precursors' binding differ by over 2 eV. The precursor's carbon has no sink in the model's main runs, so any that stays shuts the face, and limits the growth by assumption. A lack of deposition by the precursor alone, or a window's upper end, is therefore no sign that it's stable. In the other limit, if its carbon can also become graphite with no barrier, which may be too easy, the precursor alone first goes on depositing at 150 °C in rev-vdW-DF2. Only bare C atoms and chains become graphite, so any other fragments can jam the face, and delay that by over 100 K. Near or below the simulated amounts of C* and O*, DFT's layers rebuild the face or react, so their saturation is unsure, and a real face may go on reacting."}]}, {"quantity": "the lowest temperature at which the precursor by itself goes on depositing if its carbon can also become graphite with no barrier, in K", "methods_and_checks": ["Our own mean-field simulations of thermal ALD on one face of the film, every 25 °C from 50 to 650 °C, with rate constants from plane-wave DFT: rev-vdW-DF2's structures and vibrations, and each functional's single points. Doses are 10 Pa of the precursor for 2 s and 100 Pa of each co-reactant for 10 s. optB88-vdW is close kin to rev-vdW-DF2, and RPBE has no dispersion, which can give a molecule a false barrier to landing. The model has only the film's own surface and buries free carbon only where a quantity says so, so it can miss the decomposition that ends a real window. It assumes that by-products never return, so that an uphill cycle can run, that a dose of Si or B limits itself, and that just one layer of a compound film can react in a cycle, and mixes freely. It also assumes that H and a co-reactant's own species don't crowd the precursor's, though in DFT's layers they do. Many windows rest on that, so a note gives rev-vdW-DF2's value with shared crowding where it differs. Each cycle has its own list of steps, whose choice can change a carbon-bearing precursor's growth hundreds of times, and decide whether there is any. A full layer can jam, since a step's products need their whole size in it, which can give a false lack of growth. Growth can be very sensitive to those sizes: making one residue 7% smaller cut one cycle's a hundredfold, and giving fragments that differ only in H their own sizes, in place of one, moved some onsets by over 200 K, in several functionals alike. Growth counts as the film's where it's near its composition, the precursor doesn't go on depositing with its residues, and no one foreign solid stays favoured, with over one atom a nm² of its foreign elements on the face, through all the doses (in unlimited growth, the precursor's) of the last cycle, or of most of the last ones where they swing. One usually is after some dose, so a real film may be impure. Growth doesn't count as self-limited where a longer dose of the precursor, or of a co-reactant with Al or Zn, was found to raise the deposit steeply, to several layers. All four functionals put every checked deposition from a halide, a carbonyl or RuO4 too far uphill, by about half of its enthalpy's mean size, so a lack of growth, or etching, may be false even where they agree. This model missed our pass mark against published processes (70% of each outcome right, and temperatures within 50 K, better than guessing their median and 75% in order). So did an earlier version, whose cases guided its changes. It ran at its own doses, on flat faces, and is fitted to no case, but wasn't built blind to any. Growth counted, self-limited or not, at any temperature that the paper tried, unless one foreign solid stayed favoured. The figures are rev-vdW-DF2's. Its new cases are too few for a pass. Of 6 processes that grew the metal, it grew it in 3, but all of those are just old cases with one more dose. In 6 that grew an oxide or a nitride, it grew no metal, but nothing else either. For 7 precursors, its temperatures of decomposition were a mean 219 K from the published ones (42% of the absolute temperature; +162 K with its sign), or 120 K (23%; +40 K) if their carbon can become graphite, against 85 K for guessing their median. Many of the published ones are only upper bounds, and one is disputed. On the old cases, which are no test of the changes, it grew the metal in 19 of the 24 that did (RPBE in 4, and rev-vdW-DF2 in 2 if every adsorbate crowds every other), and wrongly in 3 of the 11 that didn't. It was off by 78 K (16%; +58 K) in 18 lowest reported temperatures of growth, against 47 K for guessing, and by 267 K (50%; +255 K) in 8 of decomposition, or 126 K (24%; +37 K) with graphite, against 86 K. Temperatures outside 50 to 650 °C count as those ends, and without graphite 9 of the 15 precursors didn't decompose below 650 °C. Most of the processes that grew the metal burn the ligands of Ru, Rh or Ir, and none confirms the model's growth from a chloride, or of a silicide or an aluminide. The model also missed our pass mark on published processes for Co, Cu, Ni, Pt, W and four nitrides, with no silicide or aluminide among them. They were listed beforehand, but the model was then changed after runs on closely related cycles, and a few weren't calculated. In rev-vdW-DF2 it grew the metal in 13 of 15 that did (7 if every adsorbate crowds every other, and 4 in RPBE), though two of those were only a Cu precursor's own decomposition. The count stayed at 13 until more of nitrogen's steps were added, which made it 14, but that came after these results had been seen, so the gain is no test. It grew the metal in just 2 of 12 more that had been set aside as poorer tests. It grew a conducting nitride in 2 of 10 that did, and only from 450 °C. Of 28 that gave an oxide, another nitride or nothing, it wrongly grew the conductor in 11 (4 with that crowding), and nothing in 14. With O₂ or O₃ as the only co-reactant, all 12 processes of Co, Cu, Ni and W really gave oxides, but it gave the metal in 7. It was off by a mean 122 K (23% of the absolute temperature; +89 K with its sign) in 11 lowest reported temperatures of growth, most of all on the nitrides, against 79 K for guessing their median. In 11 temperatures of decomposition, many only bounds and none on Cu or Ni, it was off by 264 K (51%; +264 K), or 135 K (26%; +84 K) with graphite, against 66 K. Those figures count as 650 °C the 2 that didn't grow below that, and the 7 that didn't decompose (1 with graphite)."], "members": [{"member": "Mo(110)", "note": "With shared crowding, 748 K. As the precursor lands, a ligand already lets go of much of its hold on the metal, so its binding includes that, and its first barriers aren't those of the whole molecule. Whether a search finds such a form is partly chance, and can make similar precursors' binding differ by over 2 eV. The precursor's carbon has no sink in the model's main runs, so any that stays shuts the face, and limits the growth by assumption. A lack of deposition by the precursor alone, or a window's upper end, is therefore no sign that it's stable. In the other limit, if its carbon can also become graphite with no barrier, which may be too easy, the precursor alone first goes on depositing at 525 °C in rev-vdW-DF2. Only bare C atoms and chains become graphite, so any other fragments can jam the face, and delay that by over 100 K. Near or below the simulated amounts of O*, DFT's layers rebuild the face or react, so their saturation is unsure, and a real face may go on reacting.", "rev-vdW-DF2": 798.0, "r²SCAN+rVV10": 873.0, "optB88-vdW": 823.0, "RPBE": 598.0}, {"member": "Mo(111)", "note": "No temperature can be given in RPBE. With shared crowding, 448 K. As the precursor lands, a ligand already lets go of much of its hold on the metal, so its binding includes that, and its first barriers aren't those of the whole molecule. Whether a search finds such a form is partly chance, and can make similar precursors' binding differ by over 2 eV. The precursor's carbon has no sink in the model's main runs, so any that stays shuts the face, and limits the growth by assumption. A lack of deposition by the precursor alone, or a window's upper end, is therefore no sign that it's stable. In the other limit, if its carbon can also become graphite with no barrier, which may be too easy, the precursor alone first goes on depositing at 150 °C in rev-vdW-DF2. Only bare C atoms and chains become graphite, so any other fragments can jam the face, and delay that by over 100 K. Near or below the simulated amounts of O*, DFT's layers rebuild the face or react, so their saturation is unsure, and a real face may go on reacting.", "rev-vdW-DF2": 423.0, "r²SCAN+rVV10": 423.0, "optB88-vdW": 423.0}, {"member": "Mo(321)", "note": "In the model all sites are alike, and each fragment and top has the best place that was found, so on this face every site can act as the step's edge, and the terraces have no paths of their own. As the precursor lands, a ligand already lets go of much of its hold on the metal, so its binding includes that, and its first barriers aren't those of the whole molecule. Whether a search finds such a form is partly chance, and can make similar precursors' binding differ by over 2 eV. The precursor's carbon has no sink in the model's main runs, so any that stays shuts the face, and limits the growth by assumption. A lack of deposition by the precursor alone, or a window's upper end, is therefore no sign that it's stable. In the other limit, if its carbon can also become graphite with no barrier, which may be too easy, the precursor alone first goes on depositing at 150 °C in rev-vdW-DF2. Only bare C atoms and chains become graphite, so any other fragments can jam the face, and delay that by over 100 K. Near or below the simulated amounts of C* and O*, DFT's layers rebuild the face or react, so their saturation is unsure, and a real face may go on reacting.", "rev-vdW-DF2": 423.0, "r²SCAN+rVV10": 448.0, "optB88-vdW": 423.0, "RPBE": 523.0}], "agreement": {"margin": 25.0, "all methods but RPBE": {"on_each_member's_sign": {"agree": 3, "disagree": 0}, "on_each_pair's_order": {"agree": 2, "disagree": 0, "too_close_to_tell": 1}}, "all methods": {"on_each_member's_sign": {"agree": 3, "disagree": 0}, "on_each_pair's_order": {"agree": 2, "disagree": 0, "too_close_to_tell": 1}}, "r²SCAN+rVV10 against rev-vdW-DF2": {"on_each_member's_sign": {"agree": 3, "disagree": 0}, "on_each_pair's_order": {"agree": 2, "disagree": 0, "too_close_to_tell": 1}, "mean_difference": 33.3, "mean_absolute_difference_as_percent_of_the_mean_size": 6.1, "mean_absolute_difference_in_changes_between_members_as_percent_of_their_mean_size": 20.0}, "optB88-vdW against rev-vdW-DF2": {"on_each_member's_sign": {"agree": 3, "disagree": 0}, "on_each_pair's_order": {"agree": 2, "disagree": 0, "too_close_to_tell": 1}, "mean_difference": 8.33, "mean_absolute_difference_as_percent_of_the_mean_size": 1.5, "mean_absolute_difference_in_changes_between_members_as_percent_of_their_mean_size": 6.7}, "RPBE against rev-vdW-DF2": {"on_each_member's_sign": {"agree": 2, "disagree": 0}, "on_each_pair's_order": {"agree": 1, "disagree": 0}, "mean_difference": -50.0, "mean_absolute_difference_as_percent_of_the_mean_size": 24.6, "mean_absolute_difference_in_changes_between_members_as_percent_of_their_mean_size": 80.0}}}, {"quantity": "the width of the film's window of self-limited growth up to 400 °C, in K (25 for each temperature in it)", "methods_and_checks": ["Our own mean-field simulations of thermal ALD on one face of the film, every 25 °C from 50 to 650 °C, with rate constants from plane-wave DFT: rev-vdW-DF2's structures and vibrations, and each functional's single points. Doses are 10 Pa of the precursor for 2 s and 100 Pa of each co-reactant for 10 s. optB88-vdW is close kin to rev-vdW-DF2, and RPBE has no dispersion, which can give a molecule a false barrier to landing. The model has only the film's own surface and buries free carbon only where a quantity says so, so it can miss the decomposition that ends a real window. It assumes that by-products never return, so that an uphill cycle can run, that a dose of Si or B limits itself, and that just one layer of a compound film can react in a cycle, and mixes freely. It also assumes that H and a co-reactant's own species don't crowd the precursor's, though in DFT's layers they do. Many windows rest on that, so a note gives rev-vdW-DF2's value with shared crowding where it differs. Each cycle has its own list of steps, whose choice can change a carbon-bearing precursor's growth hundreds of times, and decide whether there is any. A full layer can jam, since a step's products need their whole size in it, which can give a false lack of growth. Growth can be very sensitive to those sizes: making one residue 7% smaller cut one cycle's a hundredfold, and giving fragments that differ only in H their own sizes, in place of one, moved some onsets by over 200 K, in several functionals alike. Growth counts as the film's where it's near its composition, the precursor doesn't go on depositing with its residues, and no one foreign solid stays favoured, with over one atom a nm² of its foreign elements on the face, through all the doses (in unlimited growth, the precursor's) of the last cycle, or of most of the last ones where they swing. One usually is after some dose, so a real film may be impure. Growth doesn't count as self-limited where a longer dose of the precursor, or of a co-reactant with Al or Zn, was found to raise the deposit steeply, to several layers. All four functionals put every checked deposition from a halide, a carbonyl or RuO4 too far uphill, by about half of its enthalpy's mean size, so a lack of growth, or etching, may be false even where they agree. This model missed our pass mark against published processes (70% of each outcome right, and temperatures within 50 K, better than guessing their median and 75% in order). So did an earlier version, whose cases guided its changes. It ran at its own doses, on flat faces, and is fitted to no case, but wasn't built blind to any. Growth counted, self-limited or not, at any temperature that the paper tried, unless one foreign solid stayed favoured. The figures are rev-vdW-DF2's. Its new cases are too few for a pass. Of 6 processes that grew the metal, it grew it in 3, but all of those are just old cases with one more dose. In 6 that grew an oxide or a nitride, it grew no metal, but nothing else either. For 7 precursors, its temperatures of decomposition were a mean 219 K from the published ones (42% of the absolute temperature; +162 K with its sign), or 120 K (23%; +40 K) if their carbon can become graphite, against 85 K for guessing their median. Many of the published ones are only upper bounds, and one is disputed. On the old cases, which are no test of the changes, it grew the metal in 19 of the 24 that did (RPBE in 4, and rev-vdW-DF2 in 2 if every adsorbate crowds every other), and wrongly in 3 of the 11 that didn't. It was off by 78 K (16%; +58 K) in 18 lowest reported temperatures of growth, against 47 K for guessing, and by 267 K (50%; +255 K) in 8 of decomposition, or 126 K (24%; +37 K) with graphite, against 86 K. Temperatures outside 50 to 650 °C count as those ends, and without graphite 9 of the 15 precursors didn't decompose below 650 °C. Most of the processes that grew the metal burn the ligands of Ru, Rh or Ir, and none confirms the model's growth from a chloride, or of a silicide or an aluminide. The model also missed our pass mark on published processes for Co, Cu, Ni, Pt, W and four nitrides, with no silicide or aluminide among them. They were listed beforehand, but the model was then changed after runs on closely related cycles, and a few weren't calculated. In rev-vdW-DF2 it grew the metal in 13 of 15 that did (7 if every adsorbate crowds every other, and 4 in RPBE), though two of those were only a Cu precursor's own decomposition. The count stayed at 13 until more of nitrogen's steps were added, which made it 14, but that came after these results had been seen, so the gain is no test. It grew the metal in just 2 of 12 more that had been set aside as poorer tests. It grew a conducting nitride in 2 of 10 that did, and only from 450 °C. Of 28 that gave an oxide, another nitride or nothing, it wrongly grew the conductor in 11 (4 with that crowding), and nothing in 14. With O₂ or O₃ as the only co-reactant, all 12 processes of Co, Cu, Ni and W really gave oxides, but it gave the metal in 7. It was off by a mean 122 K (23% of the absolute temperature; +89 K with its sign) in 11 lowest reported temperatures of growth, most of all on the nitrides, against 79 K for guessing their median. In 11 temperatures of decomposition, many only bounds and none on Cu or Ni, it was off by 264 K (51%; +264 K), or 135 K (26%; +84 K) with graphite, against 66 K. Those figures count as 650 °C the 2 that didn't grow below that, and the 7 that didn't decompose (1 with graphite)."], "members": [{"member": "Mo(110)", "note": "As the precursor lands, a ligand already lets go of much of its hold on the metal, so its binding includes that, and its first barriers aren't those of the whole molecule. Whether a search finds such a form is partly chance, and can make similar precursors' binding differ by over 2 eV. The precursor's carbon has no sink in the model's main runs, so any that stays shuts the face, and limits the growth by assumption. A lack of deposition by the precursor alone, or a window's upper end, is therefore no sign that it's stable. In the other limit, if its carbon can also become graphite with no barrier, which may be too easy, the precursor alone first goes on depositing at 525 °C in rev-vdW-DF2. Only bare C atoms and chains become graphite, so any other fragments can jam the face, and delay that by over 100 K. Near or below the simulated amounts of O*, DFT's layers rebuild the face or react, so their saturation is unsure, and a real face may go on reacting.", "rev-vdW-DF2": 0.0, "r²SCAN+rVV10": 0.0, "optB88-vdW": 0.0, "RPBE": 0.0}, {"member": "Mo(111)", "note": "With shared crowding, 0 K. The precursor's own deposition leaves 0 K of rev-vdW-DF2's window if its carbon can also become graphite with no barrier. At 375 °C rev-vdW-DF2 favours solid C after Mo(CH2CHCH2)Cp(CO)2, by 0.48 eV an atom; and MoO2 after H2O, by 0.63 eV an atom. The model keeps such atoms on top, for another dose to remove, so a real film may be less pure, or that solid. As the precursor lands, a ligand already lets go of much of its hold on the metal, so its binding includes that, and its first barriers aren't those of the whole molecule. Whether a search finds such a form is partly chance, and can make similar precursors' binding differ by over 2 eV. The precursor's carbon has no sink in the model's main runs, so any that stays shuts the face, and limits the growth by assumption. A lack of deposition by the precursor alone, or a window's upper end, is therefore no sign that it's stable. In the other limit, if its carbon can also become graphite with no barrier, which may be too easy, the precursor alone first goes on depositing at 150 °C in rev-vdW-DF2. Only bare C atoms and chains become graphite, so any other fragments can jam the face, and delay that by over 100 K. At 150 to 200 °C in rev-vdW-DF2; 175 to 225 °C in r²SCAN+rVV10; 175 °C in optB88-vdW the cycles don't settle, but swing, and their mean is given. Such swings need the model's uniform layer, and may not be real. Near or below the simulated amounts of O*, DFT's layers rebuild the face or react, so their saturation is unsure, and a real face may go on reacting.", "rev-vdW-DF2": 100.0, "r²SCAN+rVV10": 50.0, "optB88-vdW": 100.0, "RPBE": 150.0}, {"member": "Mo(321)", "note": "With shared crowding, 0 K. The precursor's own deposition leaves 75 K of rev-vdW-DF2's window if its carbon can also become graphite with no barrier. At 375 °C rev-vdW-DF2 favours solid C after Mo(CH2CHCH2)Cp(CO)2, by 0.56 eV an atom; and MoO2 after H2O, by 0.38 eV an atom. The model keeps such atoms on top, for another dose to remove, so a real film may be less pure, or that solid. In the model all sites are alike, and each fragment and top has the best place that was found, so on this face every site can act as the step's edge, and the terraces have no paths of their own. As the precursor lands, a ligand already lets go of much of its hold on the metal, so its binding includes that, and its first barriers aren't those of the whole molecule. Whether a search finds such a form is partly chance, and can make similar precursors' binding differ by over 2 eV. The precursor's carbon has no sink in the model's main runs, so any that stays shuts the face, and limits the growth by assumption. A lack of deposition by the precursor alone, or a window's upper end, is therefore no sign that it's stable. In the other limit, if its carbon can also become graphite with no barrier, which may be too easy, the precursor alone first goes on depositing at 150 °C in rev-vdW-DF2. Only bare C atoms and chains become graphite, so any other fragments can jam the face, and delay that by over 100 K. Near or below the simulated amounts of C* and O*, DFT's layers rebuild the face or react, so their saturation is unsure, and a real face may go on reacting.", "rev-vdW-DF2": 100.0, "r²SCAN+rVV10": 75.0, "optB88-vdW": 100.0, "RPBE": 50.0}], "agreement": {"margin": 25.0, "all methods but RPBE": {"on_each_member's_sign": {"agree": 2, "disagree": 0, "too_close_to_tell": 1}, "on_each_pair's_order": {"agree": 2, "disagree": 0, "too_close_to_tell": 1}}, "all methods": {"on_each_member's_sign": {"agree": 2, "disagree": 0, "too_close_to_tell": 1}, "on_each_pair's_order": {"agree": 2, "disagree": 0, "too_close_to_tell": 1}}, "r²SCAN+rVV10 against rev-vdW-DF2": {"on_each_member's_sign": {"agree": 2, "disagree": 0, "too_close_to_tell": 1}, "on_each_pair's_order": {"agree": 2, "disagree": 0, "too_close_to_tell": 1}, "mean_difference": -25.0, "mean_absolute_difference_as_percent_of_the_mean_size": 37.5, "mean_absolute_difference_in_changes_between_members_as_percent_of_their_mean_size": 50.0}, "optB88-vdW against rev-vdW-DF2": {"on_each_member's_sign": {"agree": 2, "disagree": 0, "too_close_to_tell": 1}, "on_each_pair's_order": {"agree": 2, "disagree": 0, "too_close_to_tell": 1}, "mean_difference": 0.0, "mean_absolute_difference_as_percent_of_the_mean_size": 0.0, "mean_absolute_difference_in_changes_between_members_as_percent_of_their_mean_size": 0.0}, "RPBE against rev-vdW-DF2": {"on_each_member's_sign": {"agree": 2, "disagree": 0, "too_close_to_tell": 1}, "on_each_pair's_order": {"agree": 2, "disagree": 0, "too_close_to_tell": 1}, "mean_difference": 0.0, "mean_absolute_difference_as_percent_of_the_mean_size": 50.0, "mean_absolute_difference_in_changes_between_members_as_percent_of_their_mean_size": 100.0}}}]}